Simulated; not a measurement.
{"material": "I23 Bi₁₂GeO₂₀(100) on P6₃mc BeO(11-20)", "family": "junctions of semiconductors and insulators", "design": {"substrate": "BeO", "film": "Bi12GeO20", "fit": 1}, "method": "One abrupt interface between two stoichiometric slabs in vacuum, at 0 K, with the film strained to the substrate. The bulk runs that line the slabs up are on that build too, but HSE06's edges are from an earlier one, and keep the places that they have there against the middle of r²SCAN+rVV10's gap. Indices are on the axes of each space group's standard setting. Each crystal was relaxed beforehand in r²SCAN+rVV10 in VASP. The learned potential PET-MAD ranked its faces and endings, and with D3 chose the arrangement, and but for magnetic metals and some other magnets set the film's thinning and inner displacements and each slab's far face, which DFT at first holds as they are. On earlier builds of our DFT code (PAW, 480 eV, dipole correction), r²SCAN+rVV10 first relaxed up to 6 Å on each side of the interface, and the same atoms of each slab alone, for up to three pairs of endings. The reported pair is the one that then had the highest work of separation less the cost of its two cuts, which is the potential's less what the bare slabs gain in DFT. Our DFT code's own optimiser moved every atom of the film, in the joined cell and alone, and the substrate's outer layers in the joined cell. The bare substrate stayed as it was. Band edges are those of the unstrained bulk crystals in HSE06, plus any spin–orbit shift, lined up by the atoms' potentials in each slab's middle, and followed to the interface along any field there. The spin–orbit shifts of Bi₁₂GeO₂₀ are HSE06's own, on that build. They're how far the whole zone's edges move, against the mean potential, when the coupling is turned on.", "check_against_measurements": {"summary": "The valence offsets were compared with published measurements on 103 pairs, whatever face was measured, and the conduction offsets on 40, many of them derived from measured gaps. They were 0.91 and 0.93 eV off (root mean square). Half of the valence offsets were within 0.38 eV, but 19 missed by over 1 eV, and the worst by 3.9 eV. Sorted afterwards, those with a face that is said to be made neutral by a partly filled plane, or with a warning of a field, did no better than predicting no change, and those with a gap of over 6 eV were about 1.2 eV off. The work and the dipole are unchecked. About a fifth of the library was added after this comparison: most of its magnets, ordered alloys and semimetals, every crystal of over 24 atoms, and those with Pr, Nd or a noble gas.", "properties": {"valence offset": {"bar": "missed, with a mean error in a change of 0.92 eV, against a bar of 0.35 and 1.76 for predicting no change", "least_change_taken_as_resolved": "0.95 eV"}, "conduction offset": {"bar": "missed, with a mean error in a change of 0.70 eV, against a bar of 0.35 and 1.42 for predicting no change", "least_change_taken_as_resolved": "0.95 eV"}}}, "warnings": ["Only those faces of Bi₁₂GeO₂₀ that have small cells were tried, so it may have one of lower energy.", "Nothing tests how far the two crystals would react in time, or whether this interface could be grown. Other faces, endings or oxygen contents can give very different values."], "caution": "Some of these results are doubtful; see the notes after them.", "substrate": {"formula": "BeO", "space_group": "P6_3mc", "lattice_lengths_A": [2.689, 2.689, 4.366], "face": "(11-20)", "cells_in_the_ending": 1, "outer_planes_before_relaxing": "Be₂O₂, Be₂O₂ at 1.3 Å, Be₂O₂ at 2.7 Å", "on_the_relaxed_bare_face": "each element's outermost atom lies at a depth of 0.0 Å for O and 0.2 Å for Be", "hse06_gap_eV": 9.59, "r2scan_rvv10_gap_without_spin_orbit_coupling_eV": 8.52, "spin_orbit_coupling_included": false, "bare_ionisation_energy_eV": 8.53, "bare_electron_affinity_eV": -1.07}, "film": {"formula": "Bi12GeO20", "space_group": "I23", "lattice_lengths_A": [10.113, 10.113, 10.113], "face": "(100)", "cells_in_the_ending": 1, "outer_planes_before_relaxing": "O₂, Bi₄O₂ at 0.5 Å, O₄ at 1.2 Å, Bi₄O₂ at 1.8 Å", "on_the_relaxed_bare_face": "each element's outermost atom lies at a depth of 0.0 Å for O, 0.5 Å for Bi and 3.6 Å for Ge", "note": "The lattice lengths are the unstrained crystal's, and the bare levels the strained film's.", "hse06_gap_eV": 3.22, "r2scan_rvv10_gap_without_spin_orbit_coupling_eV": 2.82, "spin_orbit_coupling_included": true, "bare_ionisation_energy_eV": null, "bare_electron_affinity_eV": null}, "fit": "1 cell of Bi₁₂GeO₂₀(100) on 5 of BeO(11-20), with [010] along [1-10-2], in 101.7 Å² and 372 atoms; the film is strained by +3.0% and −3.5% in the plane, and started at +0.4% along its normal", "values": {"valence_offset_eV": 1.04, "conduction_offset_eV": -5.33, "work_of_separation_J_per_m2": null, "shortest_distance_across_A": 1.63, "interface_dipole_eV": null, "alignment": "straddling (type I), with the lower conduction edge in Bi₁₂GeO₂₀ and the higher valence edge in Bi₁₂GeO₂₀"}, "standard_errors": {}, "definitions": {"valence_offset_eV": "The film's valence edge less the substrate's.", "conduction_offset_eV": "The film's conduction edge less the substrate's.", "work_of_separation_J_per_m2": "The energy to part the interface into two relaxed slabs, with the film still strained.", "shortest_distance_across_A": "The shortest distance between an atom of the substrate and one of the film.", "interface_dipole_eV": "How far joining raises the film's levels against the substrate's, from where a common vacuum level puts them."}, "search": ["BeO ends, before relaxing and in one cell of its face, in Be₂O₂, Be₂O₂ at 1.3 Å, Be₂O₂ at 2.7 Å", "Bi₁₂GeO₂₀ ends, before relaxing and in one cell of its face, in O₂, Bi₄O₂ at 0.5 Å, O₄ at 1.2 Å, Bi₄O₂ at 1.8 Å", "Bi₁₂GeO₂₀ is chiral, and the search may have laid it in either hand"], "other_endings": null, "bonding": "shortest distance across 1.63 Å (O–Be, the film's atom first); contacts within 1.17 times their covalent radii and 0.7 Å of both atoms' shortest: O–Be 6.9 per nm² at 1.63–1.75 Å, Bi–O 3.9 per nm² at 2.28–2.39 Å", "structure": {"cell_A": [[-8.732, 4.657, 0.0], [-4.366, -9.314, 0.0], [0.0, 0.0, 50.4]], "symbols": "Be Be O O Be Be O O Be Be O O Be Be O O Be Be O O Be Be O O Be Be O O Be Be O O Be Be O O Be Be O O Be Be O O Be Be O O Be Be O O Be Be O O Be Be O O Be Be O O Be Be O O Be Be O O Be Be O O Be Be O O Be Be O O Be Be O O Be Be O O Be Be O O Be Be O O Be Be O O Be Be O O Be Be O O Be Be O O Be Be O O Be Be O O Be Be O O Be Be O O Be Be O O Be Be O O Be Be O O Be Be O O Be Be O O Be Be O O Be Be O O Be Be O O Be Be O O Be Be O O Be Be O O Be Be O O Be Be O O Be Be O O Be Be O O Be Be O O Be Be O O Be Be O O Be Be O O Be Be O O Be Be O O Be Be O O Be Be O O Be Be O O Be Be O O Be Be O O Be Be O O O O Bi Bi O O Ge O O Bi Bi O O O O Bi Bi Bi Bi O O O O O O O O Bi Bi Bi Bi O O O O Bi Bi O O Ge O O Bi Bi O O O O Bi Bi Bi Bi O O O O O O O O Bi Bi Bi Bi O O O O Bi Bi O O Ge O O Bi Bi O O O O Bi Bi Bi Bi O O O O O O O O Bi Bi Bi Bi O O O O Bi Bi O O Ge O O Bi Bi O O O O Bi Bi Bi Bi O O O O O O O O Bi Bi Bi Bi O O", "substrate_atoms": 240, "positions_from_the_learned_potential_A": [[-4.47, -4.05, 7.43], [-6.66, -0.61, 7.43], [-5.98, -3.9, 7.25], [-8.16, -0.75, 7.25], [-4.36, -1.57, 8.51], [-6.55, -3.09, 8.51], [-6.01, -1.55, 8.54], [-8.19, -3.11, 8.55], [-4.37, -3.88, 9.92], [-6.55, -0.77, 9.92], [-6.02, -3.88, 9.9], [-8.2, -0.78, 9.9], [-4.37, -1.55, 11.24], [-6.55, -3.1, 11.24], [-6.02, -1.55, 11.24], [-8.2, -3.1, 11.24], [-4.37, -3.88, 12.58], [-6.55, -0.78, 12.58], [-6.02, -3.88, 12.58], [-8.2, -0.78, 12.58], [-4.37, -1.55, 13.93], [-6.55, -3.1, 13.93], [-6.02, -1.55, 13.93], [-8.2, -3.1, 13.93], [-4.37, -3.88, 15.27], [-6.55, -0.78, 15.27], [-6.02, -3.88, 15.27], [-8.2, -0.78, 15.27], [-4.37, -1.55, 16.62], [-6.55, -3.1, 16.62], [-6.02, -1.55, 16.62], [-8.2, -3.1, 16.62], [-4.36, -3.88, 17.96], [-6.54, -0.77, 17.92], [-6.01, -3.89, 17.94], [-8.2, -0.76, 17.92], [-4.35, -1.55, 19.31], [-6.54, -3.11, 19.26], [-6.01, -1.55, 19.23], [-8.21, -3.11, 19.26], [-4.37, -3.88, 20.65], [-6.55, -0.73, 20.51], [-6.0, -3.9, 20.6], [-8.2, -0.75, 20.55], [-4.41, -1.51, 21.99], [-6.53, -2.99, 21.79], [-5.99, -1.52, 21.72], [-8.14, -3.06, 21.81], [-4.47, 0.61, 7.43], [-11.02, -5.26, 7.43], [-5.98, 0.76, 7.25], [-8.16, 3.9, 7.25], [-8.73, -6.22, 8.51], [-6.55, 1.57, 8.51], [-6.01, 3.11, 8.54], [-8.19, 1.55, 8.55], [-4.37, 0.77, 9.92], [-10.92, -5.43, 9.92], [-6.02, 0.78, 9.9], [-8.2, 3.88, 9.9], [-8.73, -6.21, 11.24], [-6.55, 1.55, 11.24], [-6.02, 3.1, 11.24], [-8.2, 1.55, 11.24], [-4.37, 0.78, 12.58], [-10.92, -5.43, 12.58], [-6.02, 0.78, 12.58], [-8.2, 3.88, 12.58], [-8.73, -6.21, 13.93], [-6.55, 1.55, 13.93], [-6.02, 3.1, 13.93], [-8.2, 1.55, 13.93], [-4.37, 0.78, 15.27], [-10.92, -5.43, 15.27], [-6.02, 0.78, 15.27], [-8.2, 3.88, 15.27], [-8.73, -6.21, 16.62], [-6.55, 1.55, 16.62], [-6.02, 3.1, 16.62], [-8.2, 1.55, 16.62], [-4.35, 0.77, 17.96], [-10.93, -5.43, 17.96], [-6.01, 0.78, 17.94], [-8.2, 3.88, 17.98], [-8.73, -6.23, 19.25], [-6.56, 1.57, 19.24], [-6.02, 3.11, 19.3], [-8.2, 1.56, 19.3], [-4.34, 0.76, 20.67], [-10.95, -5.41, 20.68], [-6.01, 0.8, 20.59], [-8.19, 3.86, 20.73], [-8.85, -6.42, 21.67], [-6.69, 1.72, 21.66], [-5.98, 3.06, 21.98], [-8.15, 1.52, 21.97], [-8.84, 0.61, 7.43], [-2.29, -0.61, 7.43], [-10.34, 0.76, 7.25], [-3.79, -0.75, 7.25], [-8.73, 3.09, 8.51], [-2.18, -3.09, 8.51], [-1.65, -1.55, 8.54], [-3.83, -3.11, 8.55], [-8.74, 0.77, 9.92], [-2.19, -0.77, 9.92], [-10.38, 0.78, 9.9], [-3.83, -0.78, 9.9], [-8.73, 3.1, 11.24], [-2.18, -3.1, 11.24], [-1.65, -1.55, 11.24], [-3.83, -3.1, 11.24], [-8.73, 0.78, 12.58], [-2.18, -0.78, 12.58], [-10.38, 0.78, 12.58], [-3.83, -0.78, 12.58], [-8.73, 3.1, 13.93], [-2.18, -3.1, 13.93], [-1.65, -1.55, 13.93], [-3.83, -3.1, 13.93], [-8.73, 0.78, 15.27], [-2.18, -0.78, 15.27], [-10.38, 0.78, 15.27], [-3.83, -0.78, 15.27], [-8.73, 3.1, 16.62], [-2.18, -3.1, 16.62], [-1.65, -1.55, 16.62], [-3.83, -3.1, 16.62], [-8.75, 0.79, 17.96], [-2.18, -0.78, 17.98], [-10.39, 0.78, 17.97], [-3.82, -0.77, 17.96], [-8.75, 3.12, 19.34], [-2.18, -3.09, 19.33], [-1.65, -1.55, 19.32], [-3.83, -3.1, 19.31], [-8.76, 0.8, 20.68], [-2.16, -0.77, 20.74], [-10.4, 0.76, 20.69], [-3.81, -0.76, 20.67], [-8.79, 3.03, 22.1], [-2.22, -3.02, 22.01], [-1.62, -1.58, 21.98], [-3.87, -3.06, 21.97], [-4.47, -8.7, 7.43], [-6.66, -5.26, 7.43], [-1.61, 0.76, 7.25], [-8.16, -5.41, 7.25], [-4.36, -6.22, 8.51], [-6.55, -7.74, 8.51], [-6.01, -6.21, 8.54], [-3.83, 1.55, 8.55], [-4.37, -8.54, 9.92], [-6.55, -5.43, 9.92], [-1.65, 0.78, 9.9], [-8.2, -5.44, 9.9], [-4.37, -6.21, 11.24], [-6.55, -7.76, 11.24], [-6.02, -6.21, 11.24], [-3.83, 1.55, 11.24], [-4.37, -8.54, 12.58], [-6.55, -5.43, 12.58], [-1.65, 0.78, 12.58], [-8.2, -5.43, 12.58], [-4.37, -6.21, 13.93], [-6.55, -7.76, 13.93], [-6.02, -6.21, 13.93], [-3.83, 1.55, 13.93], [-4.37, -8.54, 15.27], [-6.55, -5.43, 15.27], [-1.65, 0.78, 15.27], [-8.2, -5.43, 15.27], [-4.37, -6.21, 16.62], [-6.55, -7.76, 16.62], [-6.02, -6.21, 16.62], [-3.83, 1.55, 16.62], [-4.37, -8.54, 17.98], [-6.54, -5.44, 17.96], [-1.65, 0.78, 17.97], [-8.2, -5.43, 17.95], [-4.37, -6.22, 19.31], [-6.54, -7.77, 19.34], [-6.01, -6.22, 19.3], [-3.83, 1.55, 19.3], [-4.4, -8.56, 20.75], [-6.51, -5.47, 20.69], [-1.66, 0.78, 20.72], [-8.19, -5.44, 20.64], [-4.39, -6.26, 21.92], [-6.61, -7.7, 22.09], [-5.99, -6.22, 21.98], [-3.85, 1.57, 21.98], [-8.84, -4.05, 7.43], [-11.02, -0.61, 7.43], [-10.34, -3.9, 7.25], [-3.79, -5.41, 7.25], [-8.73, -1.57, 8.51], [-10.91, -3.09, 8.51], [-10.38, -1.55, 8.54], [-3.83, -7.76, 8.55], [-8.74, -3.88, 9.92], [-10.92, -0.77, 9.92], [-10.38, -3.88, 9.9], [-3.83, -5.44, 9.9], [-8.73, -1.55, 11.24], [-10.92, -3.1, 11.24], [-10.38, -1.55, 11.24], [-3.83, -7.76, 11.24], [-8.73, -3.88, 12.58], [-10.92, -0.78, 12.58], [-10.38, -3.88, 12.58], [-3.83, -5.43, 12.58], [-8.73, -1.55, 13.93], [-10.92, -3.1, 13.93], [-10.38, -1.55, 13.93], [-3.83, -7.76, 13.93], [-8.73, -3.88, 15.27], [-10.92, -0.78, 15.27], [-10.38, -3.88, 15.27], [-3.83, -5.43, 15.27], [-8.73, -1.55, 16.62], [-10.92, -3.1, 16.62], [-10.38, -1.55, 16.62], [-3.83, -7.76, 16.62], [-8.74, -3.89, 17.94], [-10.93, -0.77, 17.95], [-10.39, -3.88, 17.97], [-3.83, -5.44, 17.96], [-8.75, -1.55, 19.19], [-10.94, -3.11, 19.32], [-10.38, -1.56, 19.28], [-3.84, -7.78, 19.34], [-8.75, -3.93, 20.58], [-10.94, -0.77, 20.65], [-10.38, -3.91, 20.68], [-3.82, -5.43, 20.64], [-8.85, -1.76, 21.49], [-10.97, -3.19, 22.07], [-10.31, -1.65, 21.88], [-3.83, -7.77, 22.04], [-6.38, 1.47, 43.15], [-8.0, -6.61, 43.15], [-2.84, -0.75, 41.9], [-11.54, -4.39, 41.89], [-8.64, -0.47, 42.16], [-5.74, -4.67, 42.16], [-5.0, 2.09, 42.3], [-9.93, -3.13, 41.73], [-4.45, -2.01, 41.73], [-5.98, -6.68, 42.29], [-8.39, 1.54, 42.29], [-4.42, 0.78, 41.23], [-9.96, -5.92, 41.23], [-3.98, -7.31, 41.04], [-1.66, -2.49, 41.04], [-7.83, -4.23, 40.59], [-6.54, -0.9, 40.59], [-10.1, -1.3, 40.65], [-4.28, -3.84, 40.64], [-6.76, -6.45, 40.3], [-7.61, 1.31, 40.3], [-2.15, -0.02, 39.93], [-12.22, -5.12, 39.92], [-6.06, -3.21, 39.73], [-8.31, -1.93, 39.74], [-3.59, -2.39, 38.99], [-10.79, -2.75, 38.99], [-6.54, 2.76, 39.05], [-3.47, 1.41, 39.05], [-1.53, -2.04, 38.97], [-4.11, -7.76, 38.97], [-5.94, -0.29, 38.62], [-8.44, -4.85, 38.62], [-4.15, -5.47, 38.26], [-10.22, 0.33, 38.26], [-9.48, -3.37, 37.36], [-4.89, -1.77, 37.36], [-6.59, -7.16, 37.33], [-7.78, 2.03, 37.33], [-2.82, -4.9, 37.23], [-3.35, -0.37, 37.08], [-11.02, -4.76, 37.08], [-8.03, -0.05, 37.1], [-6.35, -5.09, 37.1], [-11.12, -1.61, 36.19], [-3.26, -3.53, 36.19], [-6.16, -0.2, 35.87], [-8.22, -4.93, 35.87], [-1.3, -2.02, 35.44], [-4.34, -7.78, 35.44], [-3.59, 1.07, 35.41], [-6.42, 3.11, 35.41], [-9.0, 0.66, 35.23], [-5.37, -5.8, 35.23], [-8.41, -2.09, 34.7], [-5.95, -3.05, 34.7], [-8.27, 3.66, 34.64], [-1.74, 0.51, 34.65], [-10.25, -4.48, 34.12], [-4.12, -0.65, 34.12], [-4.39, -4.22, 33.99], [-9.98, -0.92, 33.99], [-8.09, -4.16, 33.93], [-6.28, -0.97, 33.93], [-3.76, -7.26, 33.5], [-1.88, -2.54, 33.5], [-6.35, 1.63, 33.2], [-8.03, -6.76, 33.2], [-2.93, -1.04, 32.28], [-11.44, -4.1, 32.28], [-8.77, -0.18, 32.26], [-5.59, -4.96, 32.25], [-5.0, 2.09, 32.15], [-9.9, -2.7, 32.0], [-4.47, -2.44, 32.0], [-5.84, -7.03, 32.03], [-8.53, 1.89, 32.02], [-4.57, 0.72, 31.11], [-9.81, -5.86, 31.12], [-3.98, -7.19, 30.79], [-1.67, -2.61, 30.79], [-7.85, -4.34, 30.36], [-6.53, -0.79, 30.36], [-10.14, -1.26, 30.33], [-4.24, -3.88, 30.33], [-6.82, -6.33, 30.15], [-7.55, 1.19, 30.15], [-1.87, 0.24, 29.62], [-8.14, 3.94, 29.62], [-6.08, -3.32, 29.57], [-8.29, -1.82, 29.57], [-3.7, -2.15, 29.05], [-10.67, -2.98, 29.04], [-6.57, 2.77, 28.92], [-3.43, 1.41, 28.92], [-1.54, -1.83, 28.85], [-4.1, -7.96, 28.85], [-5.83, -0.29, 28.45], [-8.57, -4.88, 28.48], [-4.15, -5.32, 28.23], [-10.12, 0.17, 28.29], [-9.54, -3.4, 27.14], [-4.8, -1.8, 27.17], [-6.58, -7.21, 27.25], [-7.8, 2.02, 27.28], [-2.77, -4.84, 27.27], [-3.3, -0.47, 26.51], [-11.22, -4.57, 26.52], [-7.9, -0.04, 27.12], [-6.48, -5.17, 27.03], [-11.21, -1.49, 26.12], [-3.01, -3.36, 26.36], [-6.07, -0.29, 25.76], [-8.39, -4.98, 25.88], [-1.14, -2.29, 24.98], [-4.62, -7.4, 24.51], [-3.84, 0.73, 24.77], [-10.89, -5.62, 24.63], [-8.81, 0.53, 25.21], [-5.66, -5.58, 25.09], [-8.2, -2.37, 24.77], [-6.25, -3.26, 23.38], [-8.43, 3.52, 23.75], [-1.98, 1.0, 23.68], [-10.47, -3.76, 23.61], [-4.43, -0.97, 23.62], [-4.3, -3.78, 24.1], [-10.16, -1.1, 24.17], [-8.07, -4.31, 23.82], [-6.76, -0.91, 23.83], [-3.75, -5.72, 23.37], [-1.96, -3.59, 23.53]], "relaxed_positions_A": [[-4.47, -4.05, 7.43], [-6.66, -0.61, 7.43], [-5.98, -3.9, 7.25], [-8.16, -0.75, 7.25], [-4.36, -1.57, 8.51], [-6.55, -3.09, 8.51], [-6.01, -1.55, 8.54], [-8.19, -3.11, 8.55], [-4.37, -3.88, 9.92], [-6.55, -0.77, 9.92], [-6.02, -3.88, 9.9], [-8.2, -0.78, 9.9], [-4.37, -1.55, 11.24], [-6.55, -3.1, 11.24], [-6.02, -1.55, 11.24], [-8.2, -3.1, 11.24], [-4.37, -3.88, 12.58], [-6.55, -0.78, 12.58], [-6.02, -3.88, 12.58], [-8.2, -0.78, 12.58], [-4.37, -1.55, 13.93], [-6.55, -3.1, 13.93], [-6.02, -1.55, 13.93], [-8.2, -3.1, 13.93], [-4.37, -3.88, 15.27], [-6.55, -0.78, 15.27], [-6.02, -3.88, 15.27], [-8.2, -0.78, 15.27], [-4.37, -1.55, 16.62], [-6.55, -3.1, 16.62], [-6.02, -1.55, 16.62], [-8.2, -3.1, 16.62], [-4.36, -3.88, 17.97], [-6.54, -0.77, 17.93], [-6.01, -3.89, 17.95], [-8.2, -0.76, 17.93], [-4.35, -1.55, 19.32], [-6.54, -3.11, 19.27], [-6.01, -1.55, 19.24], [-8.21, -3.11, 19.27], [-4.36, -3.88, 20.67], [-6.55, -0.74, 20.53], [-6.0, -3.9, 20.62], [-8.2, -0.75, 20.57], [-4.41, -1.51, 22.01], [-6.52, -2.99, 21.81], [-5.99, -1.52, 21.74], [-8.15, -3.06, 21.84], [-4.47, 0.61, 7.43], [-11.02, -5.26, 7.43], [-5.98, 0.76, 7.25], [-8.16, 3.9, 7.25], [-8.73, -6.22, 8.51], [-6.55, 1.57, 8.51], [-6.01, 3.11, 8.54], [-8.19, 1.55, 8.55], [-4.37, 0.77, 9.92], [-10.92, -5.43, 9.92], [-6.02, 0.78, 9.9], [-8.2, 3.88, 9.9], [-8.73, -6.21, 11.24], [-6.55, 1.55, 11.24], [-6.02, 3.1, 11.24], [-8.2, 1.55, 11.24], [-4.37, 0.78, 12.58], [-10.92, -5.43, 12.58], [-6.02, 0.78, 12.58], [-8.2, 3.88, 12.58], [-8.73, -6.21, 13.93], [-6.55, 1.55, 13.93], [-6.02, 3.1, 13.93], [-8.2, 1.55, 13.93], [-4.37, 0.78, 15.27], [-10.92, -5.43, 15.27], [-6.02, 0.78, 15.27], [-8.2, 3.88, 15.27], [-8.73, -6.21, 16.62], [-6.55, 1.55, 16.62], [-6.02, 3.1, 16.62], [-8.2, 1.55, 16.62], [-4.35, 0.77, 17.96], [-10.93, -5.43, 17.96], [-6.01, 0.78, 17.95], [-8.2, 3.88, 17.98], [-8.73, -6.22, 19.26], [-6.56, 1.57, 19.25], [-6.02, 3.12, 19.31], [-8.21, 1.56, 19.31], [-4.34, 0.76, 20.68], [-10.95, -5.41, 20.69], [-6.01, 0.8, 20.61], [-8.2, 3.87, 20.74], [-8.85, -6.41, 21.7], [-6.69, 1.72, 21.68], [-5.99, 3.07, 21.99], [-8.15, 1.53, 21.98], [-8.84, 0.61, 7.43], [-2.29, -0.61, 7.43], [-10.34, 0.76, 7.25], [-3.79, -0.75, 7.25], [-8.73, 3.09, 8.51], [-2.18, -3.09, 8.51], [-1.65, -1.55, 8.54], [-3.83, -3.11, 8.55], [-8.74, 0.77, 9.92], [-2.19, -0.77, 9.92], [-10.38, 0.78, 9.9], [-3.83, -0.78, 9.9], [-8.73, 3.1, 11.24], [-2.18, -3.1, 11.24], [-1.65, -1.55, 11.24], [-3.83, -3.1, 11.24], [-8.73, 0.78, 12.58], [-2.18, -0.78, 12.58], [-10.38, 0.78, 12.58], [-3.83, -0.78, 12.58], [-8.73, 3.1, 13.93], [-2.18, -3.1, 13.93], [-1.65, -1.55, 13.93], [-3.83, -3.1, 13.93], [-8.73, 0.78, 15.27], [-2.18, -0.78, 15.27], [-10.38, 0.78, 15.27], [-3.83, -0.78, 15.27], [-8.73, 3.1, 16.62], [-2.18, -3.1, 16.62], [-1.65, -1.55, 16.62], [-3.83, -3.1, 16.62], [-8.75, 0.8, 17.96], [-2.17, -0.78, 17.98], [-10.39, 0.78, 17.98], [-3.83, -0.78, 17.97], [-8.75, 3.12, 19.35], [-2.18, -3.09, 19.34], [-1.65, -1.54, 19.33], [-3.83, -3.1, 19.32], [-8.76, 0.8, 20.69], [-2.16, -0.77, 20.75], [-10.4, 0.77, 20.7], [-3.82, -0.76, 20.68], [-8.8, 3.03, 22.12], [-2.21, -3.02, 22.03], [-1.63, -1.58, 21.99], [-3.87, -3.06, 22.0], [-4.47, -8.7, 7.43], [-6.66, -5.26, 7.43], [-1.61, 0.76, 7.25], [-8.16, -5.41, 7.25], [-4.36, -6.22, 8.51], [-6.55, -7.74, 8.51], [-6.01, -6.21, 8.54], [-3.83, 1.55, 8.55], [-4.37, -8.54, 9.92], [-6.55, -5.43, 9.92], [-1.65, 0.78, 9.9], [-8.2, -5.44, 9.9], [-4.37, -6.21, 11.24], [-6.55, -7.76, 11.24], [-6.02, -6.21, 11.24], [-3.83, 1.55, 11.24], [-4.37, -8.54, 12.58], [-6.55, -5.43, 12.58], [-1.65, 0.78, 12.58], [-8.2, -5.43, 12.58], [-4.37, -6.21, 13.93], [-6.55, -7.76, 13.93], [-6.02, -6.21, 13.93], [-3.83, 1.55, 13.93], [-4.37, -8.54, 15.27], [-6.55, -5.43, 15.27], [-1.65, 0.78, 15.27], [-8.2, -5.43, 15.27], [-4.37, -6.21, 16.62], [-6.55, -7.76, 16.62], [-6.02, -6.21, 16.62], [-3.83, 1.55, 16.62], [-4.37, -8.54, 17.99], [-6.54, -5.44, 17.97], [-1.65, 0.78, 17.98], [-8.2, -5.43, 17.96], [-4.37, -6.22, 19.32], [-6.53, -7.78, 19.35], [-6.02, -6.22, 19.31], [-3.83, 1.55, 19.31], [-4.4, -8.56, 20.77], [-6.51, -5.47, 20.7], [-1.66, 0.78, 20.73], [-8.2, -5.44, 20.65], [-4.39, -6.26, 21.95], [-6.62, -7.7, 22.1], [-5.99, -6.22, 21.99], [-3.86, 1.57, 22.0], [-8.84, -4.05, 7.43], [-11.02, -0.61, 7.43], [-10.34, -3.9, 7.25], [-3.79, -5.41, 7.25], [-8.73, -1.57, 8.51], [-10.91, -3.09, 8.51], [-10.38, -1.55, 8.54], [-3.83, -7.76, 8.55], [-8.74, -3.88, 9.92], [-10.92, -0.77, 9.92], [-10.38, -3.88, 9.9], [-3.83, -5.44, 9.9], [-8.73, -1.55, 11.24], [-10.92, -3.1, 11.24], [-10.38, -1.55, 11.24], [-3.83, -7.76, 11.24], [-8.73, -3.88, 12.58], [-10.92, -0.78, 12.58], [-10.38, -3.88, 12.58], [-3.83, -5.43, 12.58], [-8.73, -1.55, 13.93], [-10.92, -3.1, 13.93], [-10.38, -1.55, 13.93], [-3.83, -7.76, 13.93], [-8.73, -3.88, 15.27], [-10.92, -0.78, 15.27], [-10.38, -3.88, 15.27], [-3.83, -5.43, 15.27], [-8.73, -1.55, 16.62], [-10.92, -3.1, 16.62], [-10.38, -1.55, 16.62], [-3.83, -7.76, 16.62], [-8.74, -3.89, 17.94], [-10.93, -0.77, 17.96], [-10.39, -3.88, 17.97], [-3.84, -5.44, 17.97], [-8.75, -1.55, 19.21], [-10.94, -3.11, 19.33], [-10.39, -1.56, 19.3], [-3.84, -7.77, 19.34], [-8.75, -3.93, 20.6], [-10.94, -0.76, 20.66], [-10.38, -3.9, 20.69], [-3.83, -5.43, 20.66], [-8.86, -1.76, 21.52], [-10.98, -3.19, 22.09], [-10.31, -1.64, 21.9], [-3.83, -7.77, 22.05], [-6.39, 1.5, 43.12], [-8.01, -6.6, 43.12], [-2.86, -0.75, 41.86], [-11.54, -4.37, 41.86], [-8.63, -0.48, 42.13], [-5.76, -4.64, 42.12], [-5.02, 2.1, 42.26], [-9.94, -3.11, 41.71], [-4.46, -2.0, 41.71], [-6.0, -6.65, 42.26], [-8.41, 1.53, 42.27], [-4.44, 0.78, 41.19], [-9.96, -5.89, 41.19], [-3.97, -7.3, 41.01], [-1.7, -2.47, 41.01], [-7.85, -4.22, 40.56], [-6.55, -0.9, 40.56], [-10.11, -1.29, 40.63], [-4.29, -3.83, 40.62], [-6.78, -6.43, 40.28], [-7.62, 1.32, 40.29], [-2.17, 0.0, 39.92], [-12.23, -5.12, 39.92], [-6.07, -3.2, 39.69], [-8.33, -1.92, 39.7], [-3.61, -2.36, 38.97], [-10.79, -2.77, 38.98], [-6.56, 2.78, 39.02], [-3.48, 1.41, 39.01], [-1.54, -2.04, 38.94], [-4.13, -7.73, 38.95], [-5.96, -0.27, 38.6], [-8.44, -4.84, 38.6], [-4.15, -5.49, 38.3], [-10.25, 0.37, 38.3], [-9.5, -3.35, 37.35], [-4.9, -1.78, 37.35], [-6.58, -7.16, 37.34], [-7.83, 2.03, 37.34], [-2.83, -4.89, 37.27], [-3.37, -0.35, 37.08], [-11.03, -4.78, 37.08], [-8.0, -0.04, 37.08], [-6.41, -5.08, 37.07], [-11.01, -1.54, 36.22], [-3.4, -3.58, 36.22], [-6.19, -0.14, 35.83], [-8.22, -4.99, 35.83], [-1.3, -2.02, 35.4], [-4.36, -7.76, 35.4], [-3.61, 1.05, 35.39], [-6.41, 3.13, 35.4], [-9.03, 0.66, 35.23], [-5.37, -5.79, 35.22], [-8.42, -2.08, 34.7], [-5.97, -3.06, 34.7], [-8.28, 3.65, 34.65], [-1.74, 0.52, 34.66], [-10.28, -4.48, 34.13], [-4.11, -0.66, 34.13], [-4.4, -4.21, 34.02], [-9.98, -0.92, 34.0], [-8.11, -4.16, 33.91], [-6.29, -0.97, 33.91], [-3.78, -7.25, 33.47], [-1.87, -2.55, 33.48], [-6.31, 1.52, 33.22], [-8.08, -6.64, 33.21], [-2.91, -1.01, 32.27], [-11.47, -4.13, 32.26], [-8.76, -0.19, 32.27], [-5.58, -4.94, 32.23], [-5.01, 2.09, 32.17], [-9.89, -2.8, 32.0], [-4.48, -2.36, 31.99], [-5.86, -7.0, 31.98], [-8.5, 1.86, 31.99], [-4.45, 0.75, 31.16], [-9.94, -5.89, 31.15], [-4.04, -7.21, 30.75], [-1.62, -2.58, 30.77], [-7.92, -4.29, 30.4], [-6.45, -0.85, 30.39], [-10.17, -1.31, 30.35], [-4.23, -3.84, 30.36], [-6.89, -6.32, 30.12], [-7.47, 1.17, 30.13], [-1.87, 0.22, 29.55], [-8.16, 3.95, 29.53], [-6.1, -3.29, 29.65], [-8.27, -1.87, 29.69], [-3.67, -2.1, 29.05], [-10.74, -3.0, 29.04], [-6.58, 2.77, 28.89], [-3.44, 1.41, 28.9], [-1.48, -1.83, 28.82], [-4.15, -7.93, 28.77], [-5.81, -0.33, 28.45], [-8.6, -4.84, 28.51], [-4.18, -5.27, 28.26], [-10.11, 0.07, 28.34], [-9.58, -3.4, 27.14], [-4.76, -1.82, 27.18], [-6.58, -7.19, 27.25], [-7.81, 1.98, 27.26], [-2.77, -4.86, 27.3], [-3.27, -0.48, 26.5], [-11.23, -4.59, 26.53], [-7.87, -0.09, 27.16], [-6.52, -5.14, 27.08], [-11.28, -1.53, 26.16], [-2.92, -3.36, 26.41], [-6.06, -0.32, 25.79], [-8.41, -4.98, 25.91], [-1.09, -2.34, 25.05], [-4.66, -7.36, 24.58], [-3.85, 0.72, 24.78], [-10.9, -5.6, 24.61], [-8.78, 0.45, 25.23], [-5.7, -5.52, 25.12], [-8.19, -2.38, 24.79], [-6.23, -3.27, 23.39], [-8.44, 3.52, 23.77], [-1.99, 1.04, 23.7], [-10.47, -3.75, 23.63], [-4.42, -0.98, 23.64], [-4.28, -3.74, 24.13], [-10.2, -1.14, 24.2], [-8.03, -4.33, 23.85], [-6.78, -0.91, 23.86], [-3.78, -5.71, 23.4], [-1.95, -3.6, 23.57]], "largest_force_eV_per_A": 0.032}, "notes_on_the_results": {"warnings": ["The slab of Bi₁₂GeO₂₀ carries a field, by which its levels are put 0.15 eV higher at the interface than in its middle. The values are less sure for that.", "The joined cell has rearranged, moving an atom of O in Bi₁₂GeO₂₀ by 1.5 Å, and another search could end elsewhere.", "The film is thin, and has vacuum above it, so one under an electrode could keep more polarisation. Where the cell is wide enough, it may have lost its field by splitting into columns that are polarised in opposite directions, in a pattern that depends on the cell and can differ between the joined cell and the film alone. The comparison with measurements had nearly rigid films, and doesn't test a freed one.", "The pairs of endings were ranked with nearly rigid films, and another could come first if its film were freed too. The standard errors don't allow for that, or for a tie.", "The comparison with measurements had no search of the whole zone, and took every spin–orbit shift from r²SCAN, so it doesn't test how the edges of Bi₁₂GeO₂₀ are found here.", "Only the first pair of endings had its film freed, so the others' values aren't given."], "why_null": "Values of bare_ionisation_energy_eV, bare_electron_affinity_eV, work_of_separation_J_per_m2, interface_dipole_eV and other_endings that aren't known to be sound are left out."}, "run_times": ["structure search with the learned potential PET-MAD and D3 (372 atoms): 1,302 s on 16 vCPUs (Intel Xeon).", "r²SCAN+rVV10 potentials and edges of a bulk crystal in our DFT code, 2 runs (4 to 33 atoms): 3 to 10 s each on 16 vCPUs (AMD EPYC).", "HSE06 band edges of a bulk crystal in our DFT code (4 atoms): 4 s on 16 vCPUs (AMD EPYC).", "HSE06 band edges of a bulk crystal in our DFT code (33 atoms): 19 s on 60 vCPUs (AMD EPYC).", "r²SCAN+rVV10 relaxation of a slab in our DFT code, 5 runs (132 to 372 atoms): 86 to 760 s each on 16 vCPUs (AMD EPYC, Intel Xeon).", "r²SCAN+rVV10 single point of a slab in our DFT code, 5 runs (132 to 372 atoms): 41 to 308 s each on 16 vCPUs (AMD EPYC, Intel Xeon).", "r²SCAN+rVV10 single point of a slab in our DFT code, 2 runs (372 atoms): 213 to 243 s each on 16 vCPUs (Intel Xeon).", "r²SCAN+rVV10 single point of a slab in our DFT code, 3 runs (132 to 240 atoms): 118 to 205 s each on 8 vCPUs (Intel Xeon).", "potentials and band edges of a bulk crystal in our DFT code, in r²SCAN+rVV10, 2 runs (4 to 33 atoms): 3 to 13 s each on 16 vCPUs (AMD EPYC, Intel Xeon).", "r²SCAN+rVV10 relaxation of a slab in our DFT code, by its own optimiser, 2 runs (132 to 372 atoms): 132 to 435 s each on 32 vCPUs (Intel Xeon).", "HSE06 band edges of BeO, at listed points and over the zone, in our DFT code (4 atoms): 6 s on 16 vCPUs (AMD EPYC).", "HSE06 band edges of Bi₁₂GeO₂₀, at listed points and over the zone, in our DFT code (33 atoms): 41 s on 16 vCPUs (AMD EPYC).", "HSE06 band edges of Bi₁₂GeO₂₀ over the zone, without and with spin–orbit coupling, each started from r²SCAN, in our DFT code (33 atoms): 782 s on 16 vCPUs (Intel Xeon)."]}